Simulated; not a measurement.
{"formula": "ScAgGa", "space_group": "C2/m", "property": "orbital make-up of the electronic states", "method": {"name": "r²SCAN, with Löwdin's projections of the states", "program": "our DFT code", "known_error": "In our tests on 61 crystals, our DFT code and VASP agreed within 0.05 eV on a centre and 1 point on a share nine times in ten, but another choice of orbitals often changes a share by 10 to 60% of itself, and typically moves a centre by 0.1 eV, or by 0.3 for an early metal's d and 0.7 for a metal's p."}, "notes": ["Our DFT code projects the states on free atoms' orbitals, made orthogonal by Löwdin's method, and our own script averages over energy, so counts and shares are approximate.", "A shell's centre is the mean energy of the middle 80% of its filled states, over all its element's atoms, and its marks are the means around their 10% and 90% points. Its count includes its share of the bonds, so a formally empty shell has one too.", "Energies are from the Fermi level, and states are counted down to −12 eV, or −17 for Sc 3d, Ga 4s and Ga 4p. A shell may have gaps between its marks, so its centre is a mean and needn't be a level. Weight in a distant band can pull a mark far out, and the centre too.", "Densities of states are of both spins, and are converged to about 5%, except beside narrow peaks and in dips. Those at the Fermi level are averaged over about 0.1 eV, so beside a steep edge they take in its tail.", "The rest of the states lies in shells that aren't named, such as most elements' outer s, or in no orbital, as between the atoms. Most metals' empty p shells aren't projected on, so their neighbours' counts and shares take in part of that weight.", "The d shell of Sc is wide enough to take in part of the neighbours' states, so its weight in the filled states and at the Fermi level can be too high."], "caution": "The crystal's structure or ground state is in some doubt; see the notes after the results.", "structure": {"cell": {"a": 10.123, "b": 4.378, "c": 6.637, "beta": 130.68}, "sites": [["Sc", "4i", 0.0304, 0, 0.2765], ["Ag", "4i", 0.3275, 0, 0.8725], ["Ga", "4i", 0.3405, 0, 0.3103]], "relaxed_in": "r²SCAN", "starting_structure": "a guess, made by putting other elements into another crystal's structure, and relaxing or resizing it with learned potentials"}, "values": {"filled_shells": {"Sc 3d": {"electrons_per_atom": 1.8, "centre_eV": -1.77, "lower_mark_eV": -5.8, "upper_mark_eV": -0.2}, "Ag 4d": {"electrons_per_atom": 9.7, "centre_eV": -5.4, "lower_mark_eV": -6.2, "upper_mark_eV": -4.4}, "Ga 4s": {"electrons_per_atom": 1.2, "centre_eV": -6.77, "lower_mark_eV": -8.8, "upper_mark_eV": -2.3}, "Ga 4p": {"electrons_per_atom": 2.8, "centre_eV": -2.69, "lower_mark_eV": -6.3, "upper_mark_eV": -0.5}}, "states_at_the_fermi_level_per_eV_per_atom": 0.45, "mean_states_per_eV_per_atom_in_ranges_from_the_fermi_level": {"−1.5 to 0 eV": 0.55, "−0.3 to 0 eV": 0.5, "0 to 0.3 eV": 0.5, "0 to 1.5 eV": 0.59}, "shares_at_the_fermi_level_percent": {"Sc 3d": 59, "Ga 4p": 27, "Ag 4d": 5, "Ga 4s": 1, "the rest": 9}, "states_at_the_fermi_level_per_eV_per_atom_of_its_element": {"Sc 3d": 0.79, "Ag 4d": 0.064, "Ga 4s": 0.016, "Ga 4p": 0.36}}, "ground_state": {"method": "r²SCAN", "program": "our DFT code", "energy_above_hull_meV_per_atom": 38, "magnetic_order": "none"}, "notes_on_the_results": {"notes": ["Within 1.5 eV of the Fermi level the density of states, per eV and atom and averaged over about 0.1 eV, is highest (0.93) at +0.40 eV. It stays above half of that from +0.12 to +0.97 eV. Within 1.5 eV of the Fermi level it is lowest (0.44) at the lower end of that range.", "The remaining notes are on the crystal's structure and ground state.", "The crystal lies 38 meV per atom above another structure of this formula, one built by analogy with a form of CeAgGa, in space group Imm2."]}, "run_times": {"this_property": ["Our DFT code, r²SCAN single point with density of states (6 atoms, 9×9×9 k-mesh, 17×17×17 k-mesh for the density of states): 61 s on 16 vCPUs (Intel Xeon)."]}}